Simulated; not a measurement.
{"property": "wetting of a surface by a metal: the energies of its first pseudomorphic layers", "metal": "Nb", "substrate": "monolayer WSe₂", "series": ["Whole layers on monolayer WSe₂, by the metal", "Whole layers of Nb, by the substrate"], "slab": "It's one free-standing layer. Its cell has 3 atoms.", "method": "Plane-wave PAW DFT, with a dipole correction, a 15×15 k-mesh and 0.15 eV of Gaussian smearing, from which the energies are extrapolated to none. r²SCAN+rVV10 (cutoff 450 eV) chose the structures. PBEsol (420 eV) and rev-vdW-DF2 (420 eV) relaxed those again wherever they give a value, with no wider search. Each of these has its own lattice constant. In the DFT code each final energy had a search for lower electronic states with collinear spins, which doesn't try every magnetic order. There is no spin–orbit, zero-point or thermal term, and no vibrations were calculated. The free atom is in each method's lowest state, which needn't be the real atom's.", "search": "Each layer has one atom in the face's smallest cell. It was relaxed from several symmetric places on each of the lowest stacks so far. Each method then relaxed the best again from a shifted start with no symmetry, while the other places may be saddles. Structures in which the metal tears the sheet weren't searched for, and can lie lower. The face's smallest cell allows nothing with a longer period, such as a slightly denser or looser layer, a dislocation, a ripple, or an alloy or antiferromagnetic order within a layer, any of which could lie lower. The clean face is unreconstructed too, which favours wetting where the real one reconstructs.", "definitions": "A layer's energy is the best stack's with it less the best without it, for each atom, over the unstrained bulk metal. If the first is negative, a whole layer is lower than large islands on this bare surface, so the metal wets it in equilibrium. If it's positive, this pseudomorphic layer alone doesn't wet.", "known_errors": "This method missed our own mark against measurements. In r²SCAN+rVV10 the first layer's sign gave the observed growth in 29 of 35 pairs, and wrongly said 'wets' in 1 and 'does not wet' in 5, while guessing that metals alone are wetted gets 29. Most of the latter misses are cobalt's. Real growth needn't be in equilibrium, and no nitride or carbide was among those pairs. On twelve of their own faces, metals' layers, which should be zero, were within 0.04 eV of it (about 1% of their cohesive energies). The smallest cell can hold a layer that isn't stable. ", "doubts": ["Some of these results are doubtful; see the notes after them."], "layers'_energies_over_the_bulk_metal_eV": {"layer 1": {"r²SCAN+rVV10": 2.64, "PBEsol": 2.55, "rev-vdW-DF2": 2.63}, "layer 2": {"r²SCAN+rVV10": -0.21, "PBEsol": -0.17, "rev-vdW-DF2": -0.23}, "layer 3": {"r²SCAN+rVV10": 0.29, "PBEsol": 0.25, "rev-vdW-DF2": 0.3}}, "agreement_on_the_sign": {"layer 1": "all 3 methods agree", "layer 2": "all 3 methods agree", "layer 3": "all 3 methods agree"}, "first_layer's_change_of_the_surface_energy_J_per_m2": {"r²SCAN+rVV10": 4.48, "PBEsol": 4.4, "rev-vdW-DF2": 4.45}, "first_layer's_binding_against_free_atoms_eV": {"r²SCAN+rVV10": 4.12, "PBEsol": 5.16, "rev-vdW-DF2": 4.72}, "free_atom's_unpaired_electrons": {"r²SCAN+rVV10": 5.0, "PBEsol": 5.0, "rev-vdW-DF2": 5.0}, "bulk_metal_cohesive_energy_eV": {"r²SCAN+rVV10": 6.76, "PBEsol": 7.7, "rev-vdW-DF2": 7.34}, "in_r²SCAN+rVV10": {"surface_cell_ang": [[3.299, 0.0], [1.65, 2.857]], "bulk_metal": "bcc, with a = 3.294 Å", "principal_strains_of_the_layers_percent": {"against its own bcc (110)": [22.7, 0.2], "against fcc (111) at the same volume per atom": [12.4, 12.4]}, "clean_slab": {"highest_filled_and_lowest_empty_level_on_the_mesh_from_the_vacuum_eV": [-5.35, -3.64]}, "with 1 layer": {"neighbours_beneath_from_the_first_layer_up": ["3 Se at 2.50 Å, and straight above W at a depth of 3.40 Å"], "top_layer's_other_places_over_this_one_eV": {"1 Se at 2.56 Å, and straight above Se at a depth of 2.56 Å": 0.35, "3 Se at 2.68 Å": 0.63}, "bader_charges_from_the_first_layer_up_e": [0.59], "Hirshfeld_moments_from_the_first_layer_up_muB": [0.0], "top_layer's_d_band_centre_within_-10_to_8_eV_of_the_Fermi_level_eV": 0.38, "work_function_eV": 4.41, "atoms_ang": ["Se 1.650 0.952 1.991", "W 0.000 0.000 3.638", "Se 1.650 0.952 5.414", "Nb 4.949 2.857 7.040"]}, "with 2 layers": {"neighbours_beneath_from_the_first_layer_up": ["1 Se at 2.67 Å and 2 Se at 2.73 Å, and straight above W at a depth of 3.68 Å", "2 Nb at 2.60 Å"], "bader_charges_from_the_first_layer_up_e": [0.43, 0.01], "Hirshfeld_moments_from_the_first_layer_up_muB": [-0.06, 0.62], "top_layer's_d_band_centre_within_-10_to_8_eV_of_the_Fermi_level_eV": 0.9, "work_function_eV": 3.98, "atoms_ang": ["Se 1.626 0.939 1.944", "W -0.027 -0.015 3.599", "Se 1.628 0.940 5.341", "Nb 4.977 2.873 7.275", "Nb 7.467 4.311 9.285"]}, "with 3 layers": {"neighbours_beneath_from_the_first_layer_up": ["1 Se at 2.61 Å and 2 Se at 2.62 Å, and straight above W at a depth of 3.55 Å", "2 Nb at 2.73 Å", "2 Nb at 2.60 Å, and straight above Nb at a depth of 4.18 Å"], "bader_charges_from_the_first_layer_up_e": [0.49, 0.08, -0.06], "Hirshfeld_moments_from_the_first_layer_up_muB": [-0.03, -0.06, 0.62], "top_layer's_d_band_centre_within_-10_to_8_eV_of_the_Fermi_level_eV": 0.91, "work_function_eV": 4.13, "atoms_ang": ["Se 1.548 0.894 1.975", "W -0.103 -0.060 3.626", "Se 1.539 0.888 5.376", "Nb 4.849 2.799 7.172", "Nb 7.266 4.196 9.348", "Nb 9.690 5.596 11.353"]}}, "notes_on_the_results": {"doubts": ["The program questioned the state or energy of the free atom in PBEsol (fractionally_occupied_shell) and the free atom in rev-vdW-DF2 (fractionally_occupied_shell)."]}, "run_times": ["r²SCAN+rVV10 scan of a sheet's lattice constant in the DFT code (3 atoms): 15 s on 8 vCPUs (AMD EPYC).", "r²SCAN+rVV10 relaxation of a clean slab (3 atoms): 20 s on 16 vCPUs (AMD EPYC).", "r²SCAN+rVV10 relaxation of whole layers, with the search for lower states, in the DFT code, 29 runs (4 to 6 atoms): 48 to 886 s each on 8 vCPUs (AMD EPYC, Intel Xeon).", "r²SCAN+rVV10 relaxation of whole layers from a shifted start, with no symmetry, in the DFT code, 3 runs (4 to 6 atoms): 19 to 69 s each on 8 vCPUs (AMD EPYC).", "PBEsol scan of a sheet's lattice constant in the DFT code (3 atoms): 18 s on 8 vCPUs (AMD EPYC).", "PBEsol relaxation of a clean slab (3 atoms): 4 s on 16 vCPUs (AMD EPYC).", "PBEsol relaxation of whole layers, with the search for lower states, in the DFT code, 3 runs (4 to 6 atoms): 30 to 61 s each on 8 vCPUs (AMD EPYC).", "PBEsol relaxation of whole layers from a shifted start, with no symmetry, in the DFT code, 3 runs (4 to 6 atoms): 15 to 20 s each on 8 vCPUs (AMD EPYC).", "rev-vdW-DF2 scan of a sheet's lattice constant in the DFT code (3 atoms): 22 s on 8 vCPUs (AMD EPYC).", "rev-vdW-DF2 relaxation of a clean slab (3 atoms): 6 s on 16 vCPUs (AMD EPYC).", "rev-vdW-DF2 relaxation of whole layers, with the search for lower states, in the DFT code, 3 runs (4 to 6 atoms): 29 to 56 s each on 8 vCPUs (AMD EPYC).", "rev-vdW-DF2 relaxation of whole layers from a shifted start, with no symmetry, in the DFT code, 3 runs (4 to 6 atoms): 14 to 29 s each on 8 vCPUs (AMD EPYC).", "r²SCAN+rVV10 single point of a clean slab, with the search for lower states, in the DFT code (3 atoms): 19 s on 16 vCPUs (AMD EPYC).", "r²SCAN+rVV10 states of a free atom in the DFT code (1 atoms): 89 s on 8 vCPUs (AMD EPYC).", "r²SCAN+rVV10 relaxation of a bulk metal in the DFT code (1 atoms): 10 s on 8 vCPUs (AMD EPYC).", "PBEsol single point of a clean slab, with the search for lower states, in the DFT code (3 atoms): 12 s on 16 vCPUs (AMD EPYC).", "PBEsol states of a free atom in the DFT code (1 atoms): 28 s on 8 vCPUs (AMD EPYC).", "PBEsol relaxation of a bulk metal in the DFT code (1 atoms): 8 s on 8 vCPUs (AMD EPYC).", "rev-vdW-DF2 single point of a clean slab, with the search for lower states, in the DFT code (3 atoms): 13 s on 16 vCPUs (AMD EPYC).", "rev-vdW-DF2 states of a free atom in the DFT code (1 atoms): 267 s on 8 vCPUs (AMD EPYC).", "rev-vdW-DF2 relaxation of a bulk metal in the DFT code (1 atoms): 9 s on 8 vCPUs (AMD EPYC)."]}